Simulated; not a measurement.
{"formula": "Ag4CdSi2S7", "space_group": "Cc", "property": "band gap", "method": {"name": "HSE06, without phonons or spin–orbit coupling, but for the values that name the coupling", "program": "dft", "known_error": "In our tests on 80 compounds of Cu or Ag, HSE06 missed the measured gap by 0.35 eV on average, and was usually too narrow."}, "notes": ["HSE06's band edges were sought on its k-mesh, at points where the ground state's bands lie at or near their edges, and where its own levels pointed to a narrower gap. So a place that symmetry doesn't fix is usually taken from those bands, and is only rough.", "Coordinates of k are in the reciprocal axes of the conventional cell."], "values": {"band_gap_eV": 2.38, "gap_type": "indirect", "valence_top_at": "near k = (0.09, 0.54, 0.02)", "conduction_bottom_at": "Γ", "least_direct_gap_eV": 2.69, "least_direct_gap_at": "Γ", "band_gap_with_spin_orbit_eV": 2.37}, "structure": {"cell": {"a": 17.219, "b": 6.712, "c": 10.566, "beta": 93.35}, "sites": [["Ag", "4a", 0, 0.1034, 0], ["Ag", "4a", 0.0675, 0.2875, 0.3618], ["Ag", "4a", 0.219, 0.3033, 0.077], ["Ag", "4a", 0.2705, 0.1688, 0.46], ["Cd", "4a", 0.426, 0.1659, 0.1719], ["Si", "4a", 0.1362, 0.1856, 0.7157], ["Si", "4a", 0.3457, 0.3276, 0.7883], ["S", "4a", 0.0475, 0.3237, 0.8185], ["S", "4a", 0.1088, 0.1121, 0.1717], ["S", "4a", 0.1591, 0.3472, 0.5535], ["S", "4a", 0.2416, 0.1769, 0.8528], ["S", "4a", 0.3173, 0.3661, 0.2633], ["S", "4a", 0.3861, 0.1952, 0.6218], ["S", "4a", 0.4312, 0.2795, 0.9381]], "relaxed_in": "r²SCAN", "starting_structure": "a guess, made by putting other elements into another crystal's structure, and relaxing or resizing it with learned potentials"}, "ground_state": {"method": "r²SCAN", "program": "dft", "energy_above_hull_meV_per_atom": 5, "band_gap_eV": 1.71, "magnetic_order": "none"}, "notes_on_the_results": {"notes": ["The gap with spin–orbit coupling is HSE06's, less the 0.01 eV that the coupling takes from the gap in r²SCAN on this structure."]}, "run_times": {"this_property": ["HSE06 single point with band energies (28 atoms, 30 k-points, bands at 2 k-points): 82 s on 32 vCPUs (AMD EPYC).", "r²SCAN+SOC single point with band energies (28 atoms, 24 k-points, with a search for the band edges over many further k-points): 2.6 min on 16 vCPUs (AMD EPYC).", "Together these used 86 vCPU-minutes.", "Of these, the runs added for a study of the band edges with spin–orbit coupling (methods run: r²SCAN+SOC) used 42 vCPU-minutes.", "A calculation may also rest on runs that weren't added for it."]}}